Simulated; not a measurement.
{"formula": "YPd4Ge12", "space_group": "Im-3", "property": "orbital make-up of the electronic states", "method": {"name": "r²SCAN, with Löwdin's projections of the states", "program": "our DFT code", "known_error": "In our tests on 61 crystals, our DFT code and VASP agreed within 0.05 eV on a centre and 1 point on a share nine times in ten, but another choice of orbitals often changes a share by 10 to 60% of itself, and typically moves a centre by 0.1 eV, or by 0.3 for an early metal's d and 0.7 for a metal's p."}, "notes": ["Our DFT code projects the states on free atoms' orbitals, made orthogonal by Löwdin's method, and our own script averages over energy, so counts and shares are approximate.", "A shell's centre is the mean energy of the middle 80% of its filled states, over all its element's atoms, and its marks are the means around their 10% and 90% points. Its count includes its share of the bonds, so a formally empty shell has one too.", "Energies are from the Fermi level, and states are counted down to −12 eV, or −17 for Y 4d, Ge 4s and Ge 4p. A shell may have gaps between its marks, so its centre is a mean and needn't be a level. Weight in a distant band can pull a mark far out, and the centre too.", "Densities of states are of both spins, and are converged to about 5%, except beside narrow peaks and in dips. Those at the Fermi level are averaged over about 0.1 eV, so beside a steep edge they take in its tail.", "The rest of the states lies in shells that aren't named, such as most elements' outer s, or in no orbital, as between the atoms. Most metals' empty p shells aren't projected on, so their neighbours' counts and shares take in part of that weight.", "The d shell of Y is wide enough to take in part of the neighbours' states, so its weight in the filled states and at the Fermi level can be too high."], "structure": {"cell": {"a": 8.623}, "sites": [["Y", "2a", 0, 0, 0], ["Pd", "8c", 0.25, 0.25, 0.25], ["Ge", "24g", 0, 0.1508, 0.3541]], "relaxed_in": "r²SCAN", "starting_structure": "a guess, made by putting other elements into a known structure and scaling its cell"}, "values": {"filled_shells": {"Y 4d": {"electrons_per_atom": 2.0, "centre_eV": -2.58, "lower_mark_eV": -8.1, "upper_mark_eV": -0.4}, "Pd 4d": {"electrons_per_atom": 9.2, "centre_eV": -3.96, "lower_mark_eV": -5.8, "upper_mark_eV": -2.4}, "Ge 4s": {"electrons_per_atom": 1.5, "centre_eV": -8.22, "lower_mark_eV": -11.2, "upper_mark_eV": -2.7}, "Ge 4p": {"electrons_per_atom": 2.6, "centre_eV": -3.18, "lower_mark_eV": -8.2, "upper_mark_eV": -0.6}}, "states_at_the_fermi_level_per_eV_per_atom": 0.53, "mean_states_per_eV_per_atom_in_ranges_from_the_fermi_level": {"−1.5 to 0 eV": 0.49, "−0.3 to 0 eV": 0.45, "0 to 0.3 eV": 0.42, "0 to 1.5 eV": 0.27}, "shares_at_the_fermi_level_percent": {"Ge 4p": 78, "Ge 4s": 6, "Y 4d": 5, "Pd 4d": 5, "the rest": 5}, "states_at_the_fermi_level_per_eV_per_atom_of_its_element": {"Y 4d": 0.48, "Pd 4d": 0.12, "Ge 4s": 0.047, "Ge 4p": 0.59}}, "ground_state": {"method": "r²SCAN", "program": "our DFT code", "energy_above_hull_meV_per_atom": 149, "magnetic_order": "none"}, "notes_on_the_results": {"notes": ["Within 1.5 eV of the Fermi level the density of states, per eV and atom and averaged over about 0.1 eV, is highest (0.62) at −1.40 eV. Within 1.5 eV of the Fermi level it is lowest (0.076) at +1.10 eV."]}, "run_times": {"this_property": ["Our DFT code, r²SCAN single point with density of states (17 atoms, 6×6×6 k-mesh, 11×11×11 k-mesh for the density of states): 41 s on 16 vCPUs (Intel Xeon)."]}}